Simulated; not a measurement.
{"formula": "Ba2Al2O5", "space_group": "Imma", "property": "infrared spectrum", "method": {"name": "r²SCAN, from the harmonic vibrations at Γ and the Born charges", "program": "dft", "known_error": "In our tests of r²SCAN on 200 measured infrared and Raman lines of 41 crystals, half of the frequencies were within 1.6% and nine in ten within 7%, soft ones worst, but no intensity was compared with a measurement."}, "notes": ["By symmetry, the optical modes are 6Ag + 4B1g + 4B2g + 7B3g, seen in Raman spectra alone; 10B1u + 8B2u + 7B3u, seen in infrared spectra alone; and 5Au, seen in neither.", "Only a few kinds of bond are examined in naming a mode's motion, so it may also stretch others.", "The lines are at their harmonic, transverse frequencies, and a negative one is imaginary. Stability away from Γ wasn't calculated. Intensities are areas, averaged over directions and for a mole of the formula as it's written. A relative one has the largest as 100, and is null where symmetry forbids the line. Brackets give the direction of the field that is absorbed. Only the main shares of the kinetic energy are given.", "The remaining notes are on the crystal's structure and ground state.", "The gap in r²SCAN is typically 20 to 30% too narrow, by our tests."], "caution": "Some of these results are doubtful; see the notes after them.", "structure": {"cell": {"a": 5.687, "b": 14.811, "c": 5.812}, "sites": [["Ba", "8h", 0, 0.1184, 0.5072], ["Al", "4a", 0, 0, 0], ["Al", "4e", 0, 0.25, 0.0748], ["O", "4c", 0.25, 0.25, 0.25], ["O", "8g", 0.25, 0.0063, 0.25], ["O", "8h", 0, 0.1399, 0.9576]], "relaxed_in": "r²SCAN", "starting_structure": "a guess, made by putting other elements into a known structure and scaling its cell"}, "values": {"infrared_active_lines": 25, "strongest_line_cm-1": null, "as_calculated_for_the_unstable_structure": {"strongest_line_cm-1": 173, "its_intensity_km_per_mol": 1302, "total_intensity_km_per_mol": 6869, "highest_polar_longitudinal_frequency_cm-1": 939, "lines": [{"frequency_cm-1": -87, "symmetry": "B1g", "relative_intensity": null, "raman_active": true, "kinetic_energy": "O 100%", "motion": "stretches Al–O"}, {"frequency_cm-1": 79, "symmetry": "B3g", "relative_intensity": null, "raman_active": true, "kinetic_energy": "Ba 49%, O 44%"}, {"frequency_cm-1": 108, "symmetry": "B1g", "relative_intensity": null, "raman_active": true, "kinetic_energy": "Ba 100%"}, {"frequency_cm-1": 109, "symmetry": "Au", "relative_intensity": null, "raman_active": false, "kinetic_energy": "Ba 91%"}, {"frequency_cm-1": 109, "symmetry": "B2u (∥ b)", "relative_intensity": 4, "raman_active": false, "kinetic_energy": "Ba 78%"}, {"frequency_cm-1": 124, "symmetry": "B1u (∥ c)", "relative_intensity": 0, "raman_active": false, "kinetic_energy": "Ba 96%"}, {"frequency_cm-1": 130, "symmetry": "B2g", "relative_intensity": null, "raman_active": true, "kinetic_energy": "Ba 99%"}, {"frequency_cm-1": 136, "symmetry": "Ag", "relative_intensity": null, "raman_active": true, "kinetic_energy": "Ba 99%"}, {"frequency_cm-1": 138, "symmetry": "B2u (∥ b)", "relative_intensity": 37, "raman_active": false, "kinetic_energy": "Al 50%, O 38%", "motion": "stretches Al–O"}, {"frequency_cm-1": 138, "symmetry": "B3g", "relative_intensity": null, "raman_active": true, "kinetic_energy": "Ba 52%, O 40%"}, {"frequency_cm-1": 146, "symmetry": "B3g", "relative_intensity": null, "raman_active": true, "kinetic_energy": "Ba 98%"}, {"frequency_cm-1": 164, "symmetry": "B3u (∥ a)", "relative_intensity": 86, "raman_active": false, "kinetic_energy": "O 68%, Al 21%", "motion": "stretches Al–O"}, {"frequency_cm-1": 172, "symmetry": "Ag", "relative_intensity": null, "raman_active": true, "kinetic_energy": "Ba 97%"}, {"frequency_cm-1": 173, "symmetry": "B1u (∥ c)", "relative_intensity": 100, "raman_active": false, "kinetic_energy": "Al 53%, O 45%", "motion": "stretches Al–O"}, {"frequency_cm-1": 182, "symmetry": "B3u (∥ a)", "relative_intensity": 5, "raman_active": false, "kinetic_energy": "O 85%"}, {"frequency_cm-1": 207, "symmetry": "B2u (∥ b)", "relative_intensity": 10, "raman_active": false, "kinetic_energy": "Al 35%, O 34%, Ba 31%"}, {"frequency_cm-1": 211, "symmetry": "B3u (∥ a)", "relative_intensity": 5, "raman_active": false, "kinetic_energy": "Al 60%, O 23%, Ba 17%", "motion": "stretches Al–O"}, {"frequency_cm-1": 211, "symmetry": "B1u (∥ c)", "relative_intensity": 10, "raman_active": false, "kinetic_energy": "Al 43%, O 31%, Ba 26%"}, {"frequency_cm-1": 229, "symmetry": "Au", "relative_intensity": null, "raman_active": false, "kinetic_energy": "O 90%"}, {"frequency_cm-1": 240, "symmetry": "B1u (∥ c)", "relative_intensity": 0, "raman_active": false, "kinetic_energy": "Al 54%, O 42%", "motion": "stretches Al–O"}, {"frequency_cm-1": 256, "symmetry": "B2u (∥ b)", "relative_intensity": 0, "raman_active": false, "kinetic_energy": "O 77%, Al 18%"}, {"frequency_cm-1": 264, "symmetry": "B1u (∥ c)", "relative_intensity": 9, "raman_active": false, "kinetic_energy": "O 56%, Al 41%"}, {"frequency_cm-1": 275, "symmetry": "B3u (∥ a)", "relative_intensity": 16, "raman_active": false, "kinetic_energy": "O 72%, Al 26%"}, {"frequency_cm-1": 283, "symmetry": "B2g", "relative_intensity": null, "raman_active": true, "kinetic_energy": "O 96%"}, {"frequency_cm-1": 295, "symmetry": "B1g", "relative_intensity": null, "raman_active": true, "kinetic_energy": "O 100%"}, {"frequency_cm-1": 300, "symmetry": "Ag", "relative_intensity": null, "raman_active": true, "kinetic_energy": "O 91%"}, {"frequency_cm-1": 314, "symmetry": "B1g", "relative_intensity": null, "raman_active": true, "kinetic_energy": "O 100%"}, {"frequency_cm-1": 353, "symmetry": "B1u (∥ c)", "relative_intensity": 0, "raman_active": false, "kinetic_energy": "O 72%, Al 28%"}, {"frequency_cm-1": 354, "symmetry": "Au", "relative_intensity": null, "raman_active": false, "kinetic_energy": "O 77%, Al 21%"}, {"frequency_cm-1": 376, "symmetry": "Au", "relative_intensity": null, "raman_active": false, "kinetic_energy": "O 85%"}, {"frequency_cm-1": 383, "symmetry": "B3g", "relative_intensity": null, "raman_active": true, "kinetic_energy": "O 65%, Al 35%"}, {"frequency_cm-1": 383, "symmetry": "B2u (∥ b)", "relative_intensity": 10, "raman_active": false, "kinetic_energy": "Al 72%, O 22%", "motion": "stretches Al–O"}, {"frequency_cm-1": 385, "symmetry": "Ag", "relative_intensity": null, "raman_active": true, "kinetic_energy": "O 99%"}, {"frequency_cm-1": 396, "symmetry": "B2g", "relative_intensity": null, "raman_active": true, "kinetic_energy": "O 98%"}, {"frequency_cm-1": 397, "symmetry": "B3u (∥ a)", "relative_intensity": 14, "raman_active": false, "kinetic_energy": "O 67%, Al 33%"}, {"frequency_cm-1": 415, "symmetry": "B1u (∥ c)", "relative_intensity": 17, "raman_active": false, "kinetic_energy": "O 69%, Al 31%"}, {"frequency_cm-1": 428, "symmetry": "Au", "relative_intensity": null, "raman_active": false, "kinetic_energy": "Al 50%, O 47%"}, {"frequency_cm-1": 429, "symmetry": "B2u (∥ b)", "relative_intensity": 61, "raman_active": false, "kinetic_energy": "O 59%, Al 40%"}, {"frequency_cm-1": 456, "symmetry": "B3u (∥ a)", "relative_intensity": 19, "raman_active": false, "kinetic_energy": "O 88%"}, {"frequency_cm-1": 471, "symmetry": "B1u (∥ c)", "relative_intensity": 4, "raman_active": false, "kinetic_energy": "O 92%"}, {"frequency_cm-1": 487, "symmetry": "Ag", "relative_intensity": null, "raman_active": true, "kinetic_energy": "Al 71%, O 28%"}, {"frequency_cm-1": 488, "symmetry": "B3g", "relative_intensity": null, "raman_active": true, "kinetic_energy": "O 98%"}, {"frequency_cm-1": 496, "symmetry": "B3g", "relative_intensity": null, "raman_active": true, "kinetic_energy": "O 93%", "motion": "stretches Al–O"}, {"frequency_cm-1": 512, "symmetry": "B2u (∥ b)", "relative_intensity": 14, "raman_active": false, "kinetic_energy": "O 87%"}, {"frequency_cm-1": 591, "symmetry": "B2g", "relative_intensity": null, "raman_active": true, "kinetic_energy": "Al 94%"}, {"frequency_cm-1": 647, "symmetry": "B1u (∥ c)", "relative_intensity": 23, "raman_active": false, "kinetic_energy": "O 83%, Al 17%", "motion": "stretches Al–O"}, {"frequency_cm-1": 700, "symmetry": "Ag", "relative_intensity": null, "raman_active": true, "kinetic_energy": "O 79%, Al 21%", "motion": "stretches Al–O"}, {"frequency_cm-1": 752, "symmetry": "B3g", "relative_intensity": null, "raman_active": true, "kinetic_energy": "O 58%, Al 42%", "motion": "stretches Al–O"}, {"frequency_cm-1": 767, "symmetry": "B2u (∥ b)", "relative_intensity": 41, "raman_active": false, "kinetic_energy": "O 53%, Al 47%", "motion": "stretches Al–O"}, {"frequency_cm-1": 889, "symmetry": "B3u (∥ a)", "relative_intensity": 32, "raman_active": false, "kinetic_energy": "O 77%, Al 23%", "motion": "stretches Al–O"}, {"frequency_cm-1": 927, "symmetry": "B1u (∥ c)", "relative_intensity": 11, "raman_active": false, "kinetic_energy": "O 89%", "motion": "stretches Al–O"}]}}, "ground_state": {"method": "r²SCAN", "program": "dft", "energy_above_hull_meV_per_atom": 141, "magnetic_order": "none"}, "notes_on_the_results": {"notes": ["The second strongest line, at 164 cm⁻¹, is 86% as strong as the strongest, so a small error could make them change places. No line or strength counts as a value, since the structure is unstable.", "The Born charges, as means over directions and each element's atoms, are 2.71 for Ba, 2.90 for Al and −2.24 for O. A line's dipole needn't follow from the mean Born charges, since their principal values run from 2.18 to 3.29 for Al and from −2.63 to −1.82 for O.", "An imaginary frequency means that in r²SCAN the crystal would distort along that vibration. Moving the atoms along the vibration at 87i cm⁻¹ would lower the space group to C2/c.", "The remaining notes are on the crystal's structure and ground state.", "The crystal's relaxation began in space group Ima2 with 18 atoms in the primitive cell, and ended within 0.03 Å of the higher symmetry of space group Imma."]}, "run_times": {"this_property": ["r²SCAN DFPT Γ-point phonons, permittivity and Born charges with their ground state (18 atoms, 36 k-points, further k-points of its own for the field's response): 25 s on 16 vCPUs (AMD EPYC)."]}}